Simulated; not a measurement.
{"series": "Adsorption of ammonia and the primary amines, RNH2, on bare monoclinic HfO₂(-111)", "what_changes": "the group R", "about": "These values are gathered from the members' own records, and the series may have further members that aren't given here. A pair of members is compared in the methods that have both. The methods disagree on it if two put it in opposite orders, each by more than any stated margin, and it's otherwise too close to tell if one is within that margin. Signs are counted likewise. A percentage is null where the mean size is within the margin. Agreement between methods doesn't show that they're right.", "quantities": [{"quantity": "adsorption energy, in eV", "methods_and_checks": ["Plane-wave PAW DFT, with one adsorbate in a periodic slab's cell. A learned potential proposed the poses, r²SCAN+rVV10 relaxed the best, and the other functionals took its lowest structure, which they relaxed again on metals and left as it was elsewhere, so another form may be lower in them. Each value is for the lowest structure found in which the adsorbate stays whole, counted from the clean slab and the free adsorbate, and is negative for binding. A member that reacted in every start, or in effect in its lowest structure, is missing. Reactions weren't searched for and no barrier was calculated, so a member with no remark on a lower product may be only metastable too. Members can also differ in their cell, as each one's coverage shows, and unlike surfaces in their slab's thickness and in how fully they're ended."], "members": [{"member": "NH3", "note": "0.8 per nm²; N bonded to the surface's Hf at 2.35 Å, hydrogen-bonded", "r²SCAN+rVV10": -1.43, "rev-vdW-DF2": -1.29, "RPBE-D3": -1.21, "HSE06-D3": -1.39, "ωB97M-V": -1.44}, {"member": "MeNH2", "note": "0.8 per nm²; N bonded to the surface's Hf at 2.34 Å, hydrogen-bonded", "r²SCAN+rVV10": -1.61, "rev-vdW-DF2": -1.44, "RPBE-D3": -1.39, "HSE06-D3": -1.59, "ωB97M-V": -1.63}, {"member": "EtNH2", "note": "0.8 per nm²; N bonded to the surface's Hf at 2.34 Å, hydrogen-bonded", "r²SCAN+rVV10": -1.69, "rev-vdW-DF2": -1.51, "RPBE-D3": -1.48, "HSE06-D3": -1.7, "ωB97M-V": -1.71}, {"member": "tBuNH2", "note": "0.8 per nm²; N bonded to the surface's Hf at 2.36 Å, hydrogen-bonded", "r²SCAN+rVV10": -1.76, "rev-vdW-DF2": -1.53, "RPBE-D3": -1.52, "HSE06-D3": -1.81, "ωB97M-V": -1.81}, {"member": "aniline", "note": "0.8 per nm²; N bonded to the surface's Hf at 2.44 Å, hydrogen-bonded", "r²SCAN+rVV10": -1.79, "rev-vdW-DF2": -1.52, "RPBE-D3": -1.53, "HSE06-D3": -1.9, "ωB97M-V": -1.96}], "agreement": {"margin": 0.05, "all methods": {"on_each_member's_sign": {"agree": 5, "disagree": 0}, "on_each_pair's_order": {"agree": 7, "disagree": 0, "too_close_to_tell": 3}}, "rev-vdW-DF2 against r²SCAN+rVV10": {"on_each_member's_sign": {"agree": 5, "disagree": 0}, "on_each_pair's_order": {"agree": 7, "disagree": 0, "too_close_to_tell": 3}, "mean_difference": 0.198, "mean_absolute_difference_as_percent_of_the_mean_size": 12.0, "mean_absolute_difference_in_changes_between_members_as_percent_of_their_mean_size": 36.8}, "RPBE-D3 against r²SCAN+rVV10": {"on_each_member's_sign": {"agree": 5, "disagree": 0}, "on_each_pair's_order": {"agree": 7, "disagree": 0, "too_close_to_tell": 3}, "mean_difference": 0.23, "mean_absolute_difference_as_percent_of_the_mean_size": 13.9, "mean_absolute_difference_in_changes_between_members_as_percent_of_their_mean_size": 13.8}, "HSE06-D3 against r²SCAN+rVV10": {"on_each_member's_sign": {"agree": 5, "disagree": 0}, "on_each_pair's_order": {"agree": 9, "disagree": 0, "too_close_to_tell": 1}, "mean_difference": -0.022, "mean_absolute_difference_as_percent_of_the_mean_size": 2.8, "mean_absolute_difference_in_changes_between_members_as_percent_of_their_mean_size": 42.5}, "ωB97M-V against r²SCAN+rVV10": {"on_each_member's_sign": {"agree": 5, "disagree": 0}, "on_each_pair's_order": {"agree": 9, "disagree": 0, "too_close_to_tell": 1}, "mean_difference": -0.054, "mean_absolute_difference_as_percent_of_the_mean_size": 3.3, "mean_absolute_difference_in_changes_between_members_as_percent_of_their_mean_size": 40.2}}}]}